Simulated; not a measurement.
{"material": "Fd-3m Si(111) on Pnnm OsSb₂(010)", "family": "junctions of semiconductors and insulators", "design": {"substrate": "OsSb2", "film": "Si", "fit": 1}, "method": "One abrupt interface between two stoichiometric slabs in vacuum, at 0 K, with the film strained to the substrate. Indices are on the axes of each space group's standard setting. Each crystal was relaxed beforehand in r²SCAN+rVV10 in VASP. The learned potential PET-MAD ranked its faces and endings, and with D3 chose the arrangement, and but for magnetic metals and some other magnets set the film's thinning and inner displacements and each slab's far face, which DFT holds as they are. r²SCAN+rVV10 in our DFT code (PAW, 480 eV, dipole correction) relaxed up to 6 Å on each side of the interface, and the same atoms of each slab alone, for up to three pairs of endings. The values are those of the pair with the highest work of separation less the cost of its two cuts, which is the potential's less what the bare slabs gain in DFT. A bare slab of diamond, Si, Ge or SiC is then run again, as a single point, from parallel and opposed spins on its atoms that lack a fourth neighbour. If that lowers it by over 0.02 J/m², the joined cell is run from the same start. A cell that spin lowers by over 0.005 J/m², and leaves with a force of over 0.3 eV/Å, is relaxed again with it, and each cell's lowest state counts. That is done for the first pair of endings, and for any other that trails it by less than the first's bare slabs gain plus 0.15 J/m², and their ranking then counts each joined cell's gain too. Band edges are those of the unstrained bulk crystals in HSE06, plus any spin–orbit shift, lined up by the atoms' potentials in each slab's middle, and followed to the interface along any field there. The spin–orbit shifts of OsSb₂ are from r²SCAN in VASP.", "check_against_measurements": {"summary": "The valence offsets were compared with published measurements on 103 pairs, whatever face was measured, and the conduction offsets on 40, many of them derived from measured gaps. They were 0.91 and 0.93 eV off (root mean square). Half of the valence offsets were within 0.38 eV, but 19 missed by over 1 eV, and the worst by 3.9 eV. Sorted afterwards, those with a face that is said to be made neutral by a partly filled plane, or with a warning of a field, did no better than predicting no change, and those with a gap of over 6 eV were about 1.2 eV off. The work and the dipole are unchecked. About a fifth of the library was added after this comparison: most of its magnets, ordered alloys and semimetals, every crystal of over 24 atoms, and those with Pr, Nd or a noble gas.", "properties": {"valence offset": {"bar": "missed, with a mean error in a change of 0.92 eV, against a bar of 0.35 and 1.76 for predicting no change", "least_change_taken_as_resolved": "0.95 eV"}, "conduction offset": {"bar": "missed, with a mean error in a change of 0.70 eV, against a bar of 0.35 and 1.42 for predicting no change", "least_change_taken_as_resolved": "0.95 eV"}}}, "known_limit": "Our DFT code often warns that a k-mesh, which is shifted off Γ, lacks the crystal's symmetry. For 107 bulk crystals with that warning, the HSE06 gaps were within 0.1 eV of VASP's. Its effect on the slabs is untested.", "warnings": ["Nothing tests how far the two crystals would react in time, or whether this interface could be grown. Other faces, endings or oxygen contents can give very different values."], "caution": "Some of these results are doubtful; see the notes after them.", "substrate": {"formula": "OsSb2", "space_group": "Pnnm", "lattice_lengths_A": [5.95, 6.703, 3.226], "face": "(010)", "cells_in_the_ending": 1, "outer_planes_before_relaxing": "Sb, Os at 0.9 Å, Sb at 1.9 Å", "on_the_relaxed_bare_face": "each element's outermost atom lies at a depth of 0.0 Å for Sb and 1.2 Å for Os", "hse06_gap_eV": 0.88, "r2scan_rvv10_gap_without_spin_orbit_coupling_eV": 0.51, "spin_orbit_coupling_included": true, "bare_ionisation_energy_eV": 5.51, "bare_electron_affinity_eV": 4.63}, "film": {"formula": "Si", "space_group": "Fd-3m", "lattice_lengths_A": [5.431, 5.431, 5.431], "face": "(111)", "cells_in_the_ending": 1, "outer_planes_before_relaxing": "Si, Si at 0.8 Å", "note": "The lattice lengths are the unstrained crystal's, and the bare levels the strained film's.", "hse06_gap_eV": 1.12, "r2scan_rvv10_gap_without_spin_orbit_coupling_eV": 0.72, "spin_orbit_coupling_included": false, "bare_ionisation_energy_eV": 5.17, "bare_electron_affinity_eV": 4.05}, "fit": "3 cells of Si(111) on 2 of OsSb₂(010), with [11-2] along [001], in 38.4 Å² and 93 atoms; the film is strained by +3.3% and −3.0% in the plane and +0.0% along its normal", "values": {"valence_offset_eV": 0.17, "conduction_offset_eV": 0.4, "work_of_separation_J_per_m2": 1.9, "shortest_distance_across_A": 2.35, "interface_dipole_eV": -0.18, "alignment": "staggered (type II), with the lower conduction edge in OsSb₂ and the higher valence edge in Si"}, "standard_errors": {}, "definitions": {"valence_offset_eV": "The film's valence edge less the substrate's.", "conduction_offset_eV": "The film's conduction edge less the substrate's.", "work_of_separation_J_per_m2": "The energy to part the interface into two relaxed slabs, with the film still strained.", "shortest_distance_across_A": "The shortest distance between an atom of the substrate and one of the film.", "interface_dipole_eV": "How far joining raises the film's levels against the substrate's, from where a common vacuum level puts them."}, "search": ["the learned potential PET-MAD, with D3's dispersion, relaxed 32 placings, and has a work of separation of 1.99 J/m² for this one", "OsSb₂ ends, before relaxing and in one cell of its face, in Sb, Os at 0.9 Å, Sb at 1.9 Å", "Si ends, before relaxing and in one cell of its face, in Si, Si at 0.8 Å", "the far face of Si, away from the interface, is capped with hydrogen, which the count of atoms includes"], "other_endings": [], "bonding": "shortest distance across 2.35 Å (Si–Os, the film's atom first); contacts within 1.17 times their covalent radii and 0.7 Å of both atoms' shortest: Si–Os 5.2 per nm² at 2.35–2.44 Å, Si–Sb 5.2 per nm² at 2.56–2.63 Å", "structure": {"cell_A": [[-6.451, 0.0, 0.0], [-3.226, -5.95, 0.0], [0.0, 0.0, 61.44]], "symbols": "Sb Os Sb Sb Os Sb Sb Os Sb Sb Os Sb Sb Os Sb Sb Os Sb Sb Os Sb Sb Os Sb Sb Os Sb Sb Os Sb Sb Os Sb Sb Os Sb Sb Os Sb Sb Os Sb Si Si Si Si Si Si Si Si Si Si Si Si Si Si Si Si H Si Si Si Si Si Si Si Si Si Si Si Si Si Si Si Si H Si Si Si Si Si Si Si Si Si Si Si Si Si Si Si Si H", "substrate_atoms": 42, "positions_from_the_learned_potential_A": [[-4.84, -1.8, 6.66], [-3.23, -0.09, 7.89], [-4.84, -4.05, 8.61], [-6.45, -1.1, 10.19], [-4.84, -2.99, 11.09], [-6.45, -4.87, 12.04], [-4.84, -1.9, 13.5], [-3.23, 0.0, 14.45], [-4.84, -4.05, 15.4], [-6.45, -1.08, 16.85], [-4.84, -2.98, 17.8], [-6.45, -4.87, 18.75], [-4.84, -1.9, 20.2], [-3.23, 0.0, 21.15], [-4.84, -4.05, 22.1], [-6.45, -1.08, 23.56], [-4.83, -2.97, 24.52], [-6.45, -4.86, 25.46], [-4.78, -1.77, 26.84], [-6.47, -5.84, 27.96], [-4.75, -4.04, 28.51], [-1.62, -1.8, 6.66], [-6.45, -0.09, 7.89], [-8.07, -4.05, 8.61], [-3.23, -1.1, 10.19], [-8.07, -2.99, 11.09], [-3.23, -4.87, 12.04], [-1.61, -1.9, 13.5], [0.0, 0.0, 14.45], [-8.06, -4.05, 15.4], [-3.23, -1.08, 16.85], [-8.06, -2.98, 17.8], [-3.23, -4.87, 18.75], [-1.61, -1.9, 20.2], [0.0, 0.0, 21.15], [-8.06, -4.05, 22.1], [-3.23, -1.08, 23.56], [-1.63, -2.96, 24.52], [-3.22, -4.89, 25.45], [-1.66, -1.8, 26.89], [-6.42, -0.11, 27.94], [-8.17, -3.98, 28.64], [-4.24, -1.38, 53.29], [-2.04, -1.38, 52.54], [-2.03, -1.38, 50.19], [-6.29, -5.34, 49.41], [-6.27, -5.35, 47.06], [-4.08, -1.38, 46.28], [-4.12, -1.38, 43.92], [-1.93, -1.38, 43.14], [-1.97, -1.38, 40.79], [-6.23, -5.34, 40.0], [-6.27, -5.35, 37.65], [-4.08, -1.38, 36.87], [-4.06, -1.41, 34.52], [-1.85, -1.35, 33.77], [-1.79, -1.32, 31.44], [-6.28, -5.57, 30.45], [-4.25, -1.38, 54.78], [-4.24, -5.35, 53.29], [-8.49, -5.35, 52.54], [-8.48, -5.34, 50.19], [-3.06, -3.36, 49.41], [-3.05, -3.36, 47.06], [-4.08, -5.34, 46.28], [-4.12, -5.35, 43.92], [-8.39, -5.34, 43.14], [-8.42, -5.35, 40.79], [-3.01, -3.36, 40.0], [-3.05, -3.36, 37.65], [-4.08, -5.34, 36.87], [-4.08, -5.3, 34.51], [-8.31, -5.37, 33.84], [-8.36, -5.42, 31.54], [-2.81, -3.34, 30.92], [-4.25, -5.34, 54.78], [-7.46, -3.36, 53.29], [-5.27, -3.36, 52.54], [-5.26, -3.36, 50.19], [-6.29, -1.38, 49.41], [-6.27, -1.38, 47.06], [-7.31, -3.36, 46.28], [-7.35, -3.36, 43.92], [-5.16, -3.36, 43.14], [-5.2, -3.36, 40.79], [-6.23, -1.38, 40.0], [-6.27, -1.38, 37.65], [-7.31, -3.36, 36.87], [-7.27, -3.35, 34.51], [-5.11, -3.34, 33.61], [-5.21, -3.3, 31.11], [-6.22, -1.14, 30.25], [-7.48, -3.36, 54.78]], "relaxed_positions_A": [[-4.84, -1.8, 6.66], [-3.23, -0.09, 7.89], [-4.84, -4.05, 8.61], [-6.45, -1.1, 10.19], [-4.84, -2.99, 11.09], [-6.45, -4.87, 12.04], [-4.84, -1.9, 13.5], [-3.23, 0.0, 14.45], [-4.84, -4.05, 15.4], [-6.45, -1.08, 16.85], [-4.84, -2.98, 17.8], [-6.45, -4.87, 18.75], [-4.84, -1.9, 20.2], [-3.23, 0.0, 21.15], [-4.84, -4.05, 22.1], [-6.45, -1.08, 23.56], [-4.84, -3.0, 24.53], [-6.48, -4.87, 25.45], [-4.84, -1.96, 26.95], [-6.6, -5.93, 27.92], [-4.85, -4.21, 28.79], [-1.62, -1.8, 6.66], [-6.45, -0.09, 7.89], [-8.07, -4.05, 8.61], [-3.23, -1.1, 10.19], [-8.07, -2.99, 11.09], [-3.23, -4.87, 12.04], [-1.61, -1.9, 13.5], [0.0, 0.0, 14.45], [-8.06, -4.05, 15.4], [-3.23, -1.08, 16.85], [-8.06, -2.98, 17.8], [-3.23, -4.87, 18.75], [-1.61, -1.9, 20.2], [0.0, 0.0, 21.15], [-8.06, -4.05, 22.1], [-3.23, -1.08, 23.56], [-1.62, -2.95, 24.49], [-3.21, -4.88, 25.46], [-1.65, -1.72, 26.84], [-6.33, -0.05, 27.91], [-8.15, -3.91, 28.53], [-4.04, -1.28, 53.26], [-1.85, -1.28, 52.51], [-1.84, -1.27, 50.16], [-6.09, -5.24, 49.38], [-6.08, -5.24, 47.03], [-3.89, -1.27, 46.25], [-3.93, -1.27, 43.89], [-1.74, -1.27, 43.11], [-1.78, -1.27, 40.76], [-6.04, -5.24, 39.97], [-6.08, -5.24, 37.62], [-3.89, -1.27, 36.84], [-3.89, -1.34, 34.48], [-1.68, -1.26, 33.78], [-1.5, -1.22, 31.47], [-6.49, -6.27, 30.24], [-4.06, -1.27, 54.75], [-4.04, -5.24, 53.26], [-8.3, -5.24, 52.51], [-8.29, -5.24, 50.16], [-2.87, -3.26, 49.38], [-2.85, -3.26, 47.03], [-3.89, -5.24, 46.25], [-3.93, -5.24, 43.89], [-8.19, -5.24, 43.11], [-8.23, -5.24, 40.76], [-2.82, -3.26, 39.97], [-2.85, -3.26, 37.62], [-3.89, -5.24, 36.84], [-3.91, -5.2, 34.48], [-8.14, -5.29, 33.83], [-8.13, -5.27, 31.55], [-2.45, -3.21, 30.88], [-4.06, -5.24, 54.75], [-7.27, -3.26, 53.26], [-5.08, -3.26, 52.51], [-5.06, -3.26, 50.16], [-6.09, -1.27, 49.38], [-6.08, -1.27, 47.03], [-7.12, -3.26, 46.25], [-7.15, -3.26, 43.89], [-4.97, -3.26, 43.11], [-5.0, -3.26, 40.76], [-6.04, -1.27, 39.97], [-6.08, -1.27, 37.62], [-7.12, -3.26, 36.84], [-7.09, -3.26, 34.48], [-4.95, -3.26, 33.51], [-4.78, -2.87, 31.05], [-6.05, -0.89, 30.18], [-7.29, -3.26, 54.75]], "largest_force_eV_per_A": 0.034}, "spins_of_the_dangling_bonds": ["from a start with opposed spins, and in our DFT code's spheres, the 3 atoms with dangling bonds on Si's joining face keep 0.22 to 0.23 µB, of both signs, when it's bare, and next to none in the joined cell", "spin on the dangling bonds of its joining face lowers Si's bare slab by 0.21 J/m², once it's relaxed again", "starting the dangling bonds with spin lowers the joined cell by next to nothing"], "notes_on_the_results": {"warnings": ["Alone, the slab of Si isn't fully reconstructed, and only its spins keep states out of the depths of its gap. Its bare levels, the dipole and the work may therefore be far from a real surface's, and so may the line-up where the crystals hardly bond.", "The slab of OsSb₂ carries a field, by which its levels are put 0.14 eV lower at the interface than in its middle. The values are less sure for that.", "Alone, the slab of OsSb₂ has states deep in its gap, as a face that isn't fully reconstructed does. Its bare levels, the dipole and the work may therefore be far from a real surface's, and so may the line-up where the crystals hardly bond.", "The joined cell has next to no gap in r²SCAN, so the offsets depend on how the states there are filled.", "The dangling bonds' spins were started only in the collinear ways that the method names, on structures that were found without them. r²SCAN often favours magnetism too much, and the real face may have none."]}, "run_times": ["structure search with the learned potential PET-MAD and D3 (93 atoms): 102 s on 16 vCPUs (Intel Xeon).", "r²SCAN+rVV10 potentials and edges of a bulk crystal in our DFT code, 2 runs (2 to 6 atoms): 4 to 5 s each on 16 vCPUs (AMD EPYC, Intel Xeon).", "HSE06 band edges of a bulk crystal in our DFT code, 2 runs (2 to 6 atoms): 6 to 11 s each on 16 vCPUs (AMD EPYC, Intel Xeon).", "r²SCAN+rVV10 relaxation of a slab in our DFT code, 3 runs (42 to 93 atoms): 142 to 531 s each on 16 vCPUs (AMD EPYC, Intel Xeon).", "r²SCAN+rVV10 single point of a slab in our DFT code, 3 runs (42 to 93 atoms): 15 to 82 s each on 16 vCPUs (AMD EPYC).", "r²SCAN+rVV10 single point of a slab, from further starts of its spins, in our DFT code, 4 runs (51 to 93 atoms): 34 to 254 s each on 16 vCPUs (AMD EPYC, Intel Xeon).", "r²SCAN+rVV10 relaxation of a slab, from further starts of its spins, in our DFT code (51 atoms): 176 s on 16 vCPUs (Intel Xeon).", "HSE06 band edges of OsSb₂, at listed points and over the zone, in our DFT code (6 atoms): 17 s on 16 vCPUs (AMD EPYC).", "HSE06 band edges of Si, at listed points and over the zone, in our DFT code (2 atoms): 7 s on 16 vCPUs (AMD EPYC)."]}